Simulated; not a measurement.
{"formula": "Ta9W", "space_group": "P2_1/m", "property": "plasma frequency and Fermi velocity", "method": {"name": "r²SCAN", "program": "The DFT code and BoltzTraP2 26.3.1", "known_error": "In our tests on 28 metals, its plasma frequencies missed the measured ones by 13% in the median and were mostly too high, most of all in the magnets Fe and FeSn, at 1.7 and 2.6 times the measured."}, "notes": ["The sums over the Fermi surface are at 300 K, without spin–orbit coupling. The plasma frequency is Drude's, unscreened. All electrons are taken to have one mean free path λ, which isn't calculated. Correlations that make electrons heavier are left out."], "caution": "Some of these results are doubtful; see the notes after them.", "values": {"plasma_frequency_eV": 5.51, "rms_fermi_velocity_1e5_m_per_s": 4.36, "resistivity_times_mean_free_path_1e-16_ohm_m2": 7.73, "lowest_plasma_frequency_eV": 5.38, "highest_plasma_frequency_eV": 5.66, "resistivity_times_mean_free_path_along_best_axis_1e-16_ohm_m2": 7.19, "resistivity_times_mean_free_path_along_worst_axis_1e-16_ohm_m2": 8.44}, "structure": {"cell": {"a": 8.068, "b": 4.646, "c": 9.866, "beta": 105.66}, "sites": [["Ta", "2e", 0.0491, 0.25, 0.3931], ["Ta", "2e", 0.1508, 0.25, 0.6967], ["Ta", "2e", 0.2419, 0.25, 0.9996], ["Ta", "2e", 0.3531, 0.25, 0.3001], ["Ta", "2e", 0.4492, 0.25, 0.5994], ["Ta", "2e", 0.5461, 0.25, 0.8991], ["Ta", "2e", 0.6556, 0.25, 0.198], ["Ta", "2e", 0.7518, 0.25, 0.5014], ["Ta", "2e", 0.8555, 0.25, 0.8072], ["W", "2e", 0.9493, 0.25, 0.1008]], "relaxed_in": "r²SCAN", "starting_structure": "a guess, made by putting other elements into another crystal's structure, and relaxing or resizing it with learned potentials"}, "ground_state": {"method": "r²SCAN", "program": "dft", "energy_above_hull_meV_per_atom": 10, "magnetic_order": "none"}, "notes_on_the_results": {"notes": ["The plasma frequency is 5.66 eV at 4° from a, 5.48 along b and 5.38 at 4° from the normal to the ab plane, with a root mean square of 5.51. On their own k-mesh, these sums have 1.09 states per eV and atom at the Fermi level.", "The resistivity times λ is 7.19 × 10⁻¹⁶ Ω m² along a, 7.66 along b and 8.44 normal to the ab plane, with a harmonic mean of 7.73.", "These figures aren't quite converged: between the two densest k-meshes that were used, the lowest, the middle and the highest plasma frequency differ by 0.26, 0.28 and 0.19 eV, and their root mean square by 4%.", "A check of the slopes at some points suggests that the interpolation makes the plasma frequency about 6% too low."]}, "run_times": {"this_property": ["r²SCAN single point with band energies, 28 runs (20 atoms, 120 k-points): from 11 s (bands at 63 k-points) to 2.9 min (bands at 600 k-points) on 16 vCPUs, summing to 41 min.", "BoltzTraP2, band interpolation and Boltzmann transport, 4 runs (20 atoms): from 4 s (19 bands, 63 irreducible k-points) to 15 s (21 bands, 1,199 irreducible k-points) on 4 vCPUs (AMD EPYC), summing to 32 s.", "BoltzTraP2, band interpolation and Boltzmann transport, 2 runs (20 atoms, 21 bands): 32 s (3,219 irreducible k-points) and 3.8 min (9,160 irreducible k-points) on 32 vCPUs (Intel Xeon).", "Together these used 13 vCPU-hours."]}}